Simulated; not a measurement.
{"formula": "BaAl2SiS6", "space_group": "P1", "property": "surface energy and band edges", "of": {"face": "(1 1 0)", "terminations": ["S, with S at 0.48 Å and Al at 0.80 Å beneath it as cut", "S, with S at 0.67 Å and Al at 0.87 Å beneath it as cut"]}, "method": {"name": "r²SCAN on a slab", "program": "dft"}, "notes": ["The cut breaks 8.4 Ba–S (3.43 to 3.77 Å) and 3.3 Al–S (2.29 Å) bonds per nm², besides 1.7 Ba–S (4.08 Å) contacts, for the two new faces together.", "The slab's two sides differ, so its energy and stress are their means, and any pair of numbers is in the order of the terminations.", "The slab is bare and stoichiometric. A learned potential (PET-OMat) chose its cut.", "The remaining notes are on the crystal's structure and ground state.", "The gap in r²SCAN is typically 20 to 30% too narrow, by our tests."], "caution": "Some of these results are doubtful; see the notes after them.", "values": {"mean_surface_energy_J_per_m2": null, "ionisation_energy_eV": null, "electron_affinity_eV": null}, "structure": {"cell": {"a": 6.157, "b": 6.241, "c": 6.398, "alpha": 99.28, "beta": 103.82, "gamma": 98.17}, "sites": [["Ba", "1a", 0, 0, 0], ["Al", "1a", 0.5247, 0.3865, 0.8238], ["Al", "1a", 0.7869, 0.5255, 0.4163], ["Si", "1a", 0.3699, 0.8133, 0.556], ["S", "1a", 0.1092, 0.5936, 0.2998], ["S", "1a", 0.2458, 0.1172, 0.5817], ["S", "1a", 0.4219, 0.7231, 0.8681], ["S", "1a", 0.5653, 0.2629, 0.1372], ["S", "1a", 0.6788, 0.858, 0.4637], ["S", "1a", 0.8582, 0.4332, 0.7454]], "relaxed_in": "r²SCAN", "starting_structure": "a guess, made by putting other elements into another crystal's structure, and relaxing or resizing it with learned potentials", "slab": {"atoms": 50, "thickness_A": 19.3, "surface_cell": {"a": 6.4, "b": 9.37, "gamma": 92.8}}}, "ground_state": {"method": "r²SCAN", "program": "dft", "energy_above_hull_meV_per_atom": 0, "magnetic_order": "none"}, "notes_on_the_results": {"notes": ["Those differ slightly, which adds to the error of any difference between the runs, and can by itself fail a check.", "As cut, the slab has an electric field inside, from a polar cut or from charge that passes between its sides, and it wasn't relaxed. Another termination of this face needn't have one. Such a field tilts a slab's levels, and makes its energy depend on its thickness. So its figures are unreliable, and none is given as a value."], "on_the_method": {"known_error": "None applies, since it gives no value."}}, "run_times": {"this_property": ["The learned potential PET-OMat, first guess at the structure, which DFT may not use (10 atoms): 10 s on 4 vCPUs (AMD EPYC).", "The learned potential PET-OMat, screening and relaxations of candidate slabs, 6 runs (at most 128 atoms): from 73 s (1 face) to 7.0 min (20 faces) on 16 vCPUs (AMD EPYC), summing to 16 min.", "r²SCAN single point, 14 runs: from 23 s (50 atoms, 12 k-points, cell with vacuum) to 2.2 min (60 atoms, 45 k-points, cell with vacuum) on 16 vCPUs, summing to 12 min.", "r²SCAN single point, 6 runs (10 atoms): from 9 s (4×4×4 k-mesh) to 12 s (84 k-points) on 4 vCPUs (AMD EPYC), summing to 61 s.", "r²SCAN single point, 2 runs (40 atoms, cell with vacuum): 82 s (16 k-points) and 3.6 min (81 k-points) on 16 vCPUs (AMD EPYC).", "r²SCAN single point with band energies, 2 runs (10 atoms, bands at 1 k-point): 6 s (3×3×3 k-mesh) and 7 s (36 k-points) on 4 vCPUs (AMD EPYC).", "HSE06 single point with band energies (10 atoms, 3×3×3 k-mesh, bands at 4 k-points): 13 s on 16 vCPUs (AMD EPYC).", "Together these used 9.0 vCPU-hours.", "These runs were for 6 cuts of its faces together."]}}